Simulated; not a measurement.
{"subject": "a clean grain boundary", "material": "TiB2 (AlB2 type)", "boundary": "(20-21)[1-210] symmetric tilt boundary", "method": "Plane-wave PAW DFT in our DFT code, at 0 K, without vibrations or spin–orbit coupling. The cell is a periodic bicrystal of 60 atoms, with two equivalent boundaries about 12 Å apart. r²SCAN relaxed its atoms (to 0.01 eV/Å, from a shaken start in place of the program's test for saddles) and its third vector, with the other two held at r²SCAN's bulk lattice. The boundary's energy is the bicrystal's excess over the perfect crystal, on the same k-points in the plane. The work of separation is the energy to part one boundary into two faces in 2 times its repeat, so it has no plastic work and no larger reconstruction. The faces are as the cut leaves them, and may keep part of the boundary. They may also be rough, or rebuild within that repeat as they relax. r²SCAN relaxed the faces on a coarser mesh, and their energy is on one as fine as the bicrystal's. Wherever its k-points in the plane aren't the bicrystal's, the work counts from a further single point of the bicrystal on them. The values in PBEsol and RPBE are single points on r²SCAN's structures, scaled evenly to each method's own bulk volume. The bicrystal's mesh has 168 k-points, a Gaussian smearing of 0.15 eV is extrapolated to none, and the smooth cutoff's middle is 450 eV in r²SCAN, 450 eV in PBEsol and 450 eV in RPBE. The search for lower electronic states was on for these energies.", "search": "Potentials only proposed the structures. 442 trials, many with annealing, varied the grains' slide and the boundary's number of atoms, in repeats of up to 2 coincidence cells, at the crystal's own composition. Most ran on the learned potential NEP89, and the learned potential PET-MAD ranked the best. The first two searches, which were independent, ended on the same energy. r²SCAN relaxed 2 candidates, and this is the lowest that ended soundly, or the simplest within 0.003 J/m² plus 0.7% of it. The cut is the weakest that the potential found in 604 trials, in the boundary's own repeat and a larger one. It tried flat and wavy cuts, and others from annealing which side each atom goes to, on a fitted count of broken bonds.", "lab_check": "Our energies of conducting compounds' boundaries have no lab check, as we found no usable measurement.", "our_tests": "These are of samples from all our crystals. Of 62 boundaries searched again, about three times as long and from other seeds, 4 fell by 3 to 5% in energy and no other by over 1%. In 30, grains 1.7 times as thick changed the energy by 1.3% on average (at most 6.5%), and the excess volume by 0.03 Å (10% of its mean). Relaxing 13 again, with no symmetry and the program's own tolerances and test for saddles, left 12 within 0.5%, while one grain of the other transformed. On six, VASP's r²SCAN was within 3% of our DFT code's in the work of separation, and in the energy within 4%, or 0.003 J/m² for a twin of 0.02.", "doubts": ["Its work of separation is an upper bound, as a larger repeat or a further search may find a weaker cut."], "geometry": {"relation": "The upper grain is the lower one turned by 180° about the boundary's normal.", "disorientation_deg": 44, "lower_grain's_directions": {"x": "[1-210]", "y": "[10-1-4]"}, "r²SCAN_lattice_constants_A": [3.025, 3.025, 3.222], "in_series": ["symmetric tilt about [1-210], at 136° (the tilt angle, which is 0° on (0001))", "twins by 180° about the boundary's normal"]}, "boundary_energy_J_m2": {"r²SCAN": 2.424, "PBEsol": 2.359, "RPBE": 2.244}, "work_of_separation_J_m2": {"r²SCAN": 5.73, "PBEsol": 6.26, "RPBE": 5.11}, "agreement": "The methods agree on the sign of the boundary's energy, and span 7% of r²SCAN's value. The methods agree on the sign of the work of separation, and span 20% of r²SCAN's value.", "r²SCAN_plain_faces": {"about": "r²SCAN relaxed the perfect crystal's slab, 14 Å thick or more and in its smallest repeat, at the flat cut on this plane that the potential found weakest. Where the grains' planes differ, it's the mean of their two slabs. The work to those faces is the work of that cleaving less the boundary's energy.", "work_of_cleaving_the_perfect_crystal_J_m2": 8.02, "work_of_separation_to_those_faces_J_m2": 5.6}, "r²SCAN_form": {"about": "A bond joins unlike atoms within 2.97 Å, so any between like atoms go uncounted. An atom is disturbed if its nearest shells, of twelve or more atoms, lie, as a root mean square, over a tenth of the shortest bond from their places in either grain. A hole's radius is the distance from its middle to the nearest nucleus. Counts are for one boundary.", "excess_volume_A3_per_A2": 0.07, "repeat_in_coincidence_cells": 1, "repeat's_area_A2": 21.0, "the_boundary's_plane_is": "a mirror", "disturbed_atoms_per_nm2": 42.8, "net_bonds_missing_per_nm2": 9.5, "bonds_cut_in_separation_per_nm2": 45.1, "shortest_distances_A": {"bicrystal": {"B–B": 1.67, "B–Ti": 2.29, "Ti–Ti": 2.71}, "bulk": {"B–B": 1.75, "B–Ti": 2.38, "Ti–Ti": 3.02}}, "roomiest_hole's_radius_A": {"bicrystal": 1.74, "bulk": 1.63}}, "r²SCAN_sites": {"about": "The 6 most disturbed of the boundary's unlike sites, and then the bulk's.", "columns": ["element", "height_over_the_boundary_A", "in_each_repeat", "bonds", "shortest_bond_A", "mean_bond_A", "voronoi_volume_A3", "bader_charge_e"], "rows": [["B", 0.0, 1, 6, 2.29, 2.31, 8.3, -1.02], ["B", 0.0, 1, 6, 2.46, 2.52, 8.0, -0.82], ["Ti", 0.0, 1, 12, 2.34, 2.4, 10.6, 1.53], ["B", 0.97, 2, 5, 2.37, 2.41, 7.9, -0.58], ["B", 1.51, 2, 6, 2.34, 2.36, 7.4, -0.75], ["Ti", 1.35, 2, 11, 2.29, 2.36, 10.2, 1.45], ["Ti", "bulk", null, 12, 2.38, 2.38, 10.3, 1.54], ["B", "bulk", null, 6, 2.38, 2.38, 7.6, -0.77]]}, "r²SCAN_other_forms": [{"repeat_in_coincidence_cells": 2, "boundary_energy_J_m2": 2.602, "excess_volume_A3_per_A2": 0.27}], "r²SCAN_structure": {"about": "The relaxed bicrystal, in Cartesian Å. One boundary lies at z = 12.21, and the other at about 0.", "cell": [[3.025, 0.0, 0.0], [-1.512, 6.956, 0.0], [0.0, 0.0, 24.414]], "atoms": ["B 1.51 2.84 0.00", "B 0.00 6.08 0.00", "Ti 0.00 0.90 0.00", "B 0.00 3.13 0.97", "Ti 1.51 5.01 1.35", "B 0.00 6.80 1.51", "B 0.00 0.18 2.30", "Ti 1.51 2.00 2.40", "B 0.00 3.81 2.62", "B 1.51 4.13 3.47", "Ti 0.00 5.97 3.70", "B 0.00 0.86 3.88", "B 1.51 1.18 4.69", "Ti 0.00 2.98 4.88", "B 1.51 4.79 5.09", "B 0.00 5.12 5.91", "Ti 0.00 0.00 6.10", "B 1.51 1.84 6.30", "B 0.00 2.16 7.12", "Ti 1.51 3.97 7.33", "B 0.00 5.78 7.52", "B 1.51 6.10 8.33", "Ti 1.51 0.99 8.51", "B 0.00 2.83 8.74", "B 1.51 3.14 9.59", "Ti 0.00 4.95 9.80", "B 1.51 6.77 9.91", "B 1.51 0.15 10.70", "Ti 0.00 1.94 10.85", "B 1.51 3.83 11.24", "B 0.00 4.12 12.21", "B 1.51 0.88 12.21", "Ti 1.51 6.06 12.21", "B 1.51 3.83 13.17", "Ti 0.00 1.94 13.56", "B 1.51 0.15 13.71", "B 1.51 6.77 14.51", "Ti 0.00 4.95 14.61", "B 1.51 3.14 14.82", "B 0.00 2.83 15.68", "Ti 1.51 0.99 15.91", "B 1.51 6.10 16.09", "B 0.00 5.78 16.90", "Ti 1.51 3.97 17.09", "B 0.00 2.16 17.30", "B 1.51 1.84 18.12", "Ti 0.00 0.00 18.31", "B 0.00 5.12 18.50", "B 1.51 4.79 19.32", "Ti 0.00 2.98 19.53", "B 1.51 1.18 19.72", "B 0.00 0.86 20.53", "Ti 0.00 5.97 20.71", "B 1.51 4.13 20.95", "B 0.00 3.81 21.80", "Ti 1.51 2.00 22.01", "B 0.00 0.18 22.12", "B 0.00 6.80 22.91", "Ti 1.51 5.01 23.06", "B 0.00 3.13 23.45"]}, "run_times": ["search for the boundary's low forms, on the learned potential NEP89 (in LAMMPS) and the learned potential PET-MAD, 2 runs: 317 to 350 s each on 16 vCPUs (AMD EPYC).", "r²SCAN relaxation of the bulk, in our DFT code (3 atoms): 21 s on 16 vCPUs (AMD EPYC).", "r²SCAN relaxation of one form of the boundary, with single points of it and of the perfect crystal, in our DFT code, 2 runs (60 to 120 atoms): 193 to 501 s each on 16 vCPUs (Intel Xeon).", "r²SCAN single points of the bicrystal and the perfect crystal, in our DFT code (60 atoms): 697 s on 16 vCPUs (Intel Xeon).", "search for the weakest cut, on the learned potential PET-MAD, 2 runs (60 to 120 atoms): 44 to 102 s each on 16 vCPUs (AMD EPYC, Intel Xeon).", "r²SCAN relaxation and single point of the cleaved cell, in our DFT code, 3 runs (36 to 60 atoms): 610 to 879 s each on 16 vCPUs (AMD EPYC 9755, Intel Xeon).", "search for the weakest cut, by annealing on broken bonds and then on the learned potential PET-MAD, 2 runs (60 to 120 atoms): 123 to 160 s each on 16 vCPUs (Intel Xeon).", "r²SCAN relaxation and single point of the cleaved cell, in our DFT code (120 atoms): 38 s on one H100.", "r²SCAN single point of the bicrystal, on the k-points of its wider cleaved cell, in our DFT code (60 atoms): 22 s on one H100.", "PBEsol relaxation of the bulk, in our DFT code (3 atoms): 17 s on 16 vCPUs (AMD EPYC).", "PBEsol single points of the bicrystal and the perfect crystal, in our DFT code (60 atoms): 203 s on 16 vCPUs (Intel Xeon).", "PBEsol single point of the cleaved cell, in our DFT code (120 atoms): 21 s on one H100.", "PBEsol single point of the bicrystal, on the k-points of its wider cleaved cell, in our DFT code (60 atoms): 14 s on one H100.", "RPBE relaxation of the bulk, in our DFT code (3 atoms): 17 s on 16 vCPUs (AMD EPYC).", "RPBE single points of the bicrystal and the perfect crystal, in our DFT code (60 atoms): 106 s on 16 vCPUs (AMD EPYC).", "RPBE single point of the cleaved cell, in our DFT code (120 atoms): 26 s on one H100.", "RPBE single point of the bicrystal, on the k-points of its wider cleaved cell, in our DFT code (60 atoms): 13 s on one H100.", "r²SCAN single points of the bicrystal and the perfect crystal, in our DFT code (120 atoms): 436 s on 32 vCPUs (Intel Xeon).", "search for the perfect crystal's weakest flat cut, on the learned potential PET-MAD (36 atoms): 22 s on 8 vCPUs (AMD EPYC)."]}